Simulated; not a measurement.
{"material": "R-3m Sb(0001) on R3m KBrO₃(11-20)", "family": "metals on semiconductors and insulators", "design": {"substrate": "KBrO3", "film": "Sb", "fit": 1}, "method": "One abrupt interface between two stoichiometric slabs in vacuum, at 0 K, with the film strained to the substrate. Indices are on the axes of each space group's standard setting. Each crystal was relaxed beforehand in r²SCAN+rVV10 in VASP. The learned potential PET-MAD ranked its faces and endings, and with D3 chose the arrangement, and but for magnetic metals and some other magnets set the film's thinning and inner displacements and each slab's far face, which DFT holds as they are. r²SCAN+rVV10 in our DFT code (PAW, 480 eV, dipole correction) relaxed up to 6 Å on each side of the interface, and the same atoms of each slab alone, for up to three pairs of endings. The values are those of the pair with the highest work of separation less the cost of its two cuts, which is the potential's less what the bare slabs gain in DFT. Band edges are those of the unstrained bulk crystals in HSE06, plus any spin–orbit shift from r²SCAN in VASP, lined up by the atoms' potentials in each slab's middle, and followed to the interface along any field there.", "check_against_measurements": {"summary": "The barriers were compared with published measurements on 249 pairs, whatever face was measured and with a pair's two barriers related by its measured gap, and were 0.45 eV off for electrons and 0.53 for holes (root mean square), with the largest misses on wide gaps. Their differences between two substrates under one metal beat predicting none, though for electrons only narrowly without the gaps of over 5 eV, but those between two metals on one substrate didn't: they were 0.44 eV off against 0.38, though 70% of those measured at 0.2 eV or more had the right sign. The works were compared with those of 62 pairs, mostly from liquid drops on ceramics or glass and then raised by 28% (the median by which the solid metals' calculated surface energies exceed their liquids' measured surface tensions), and were 0.76 J/m² too high on average, most of all on nitrides, SiC and diamond, and their differences were worse than predicting none (1.04 against 0.54 J/m²). The dipole is unchecked. Where two metals' barriers were calculated to differ by 0.65 eV or more, the measured difference was typically a third of that, so a ranking of metals is the calculation's, and may not hold in real contacts. The 25 electron barriers that were calculated at 0.6 eV or less, with 1.5 eV or more for holes, were 0.5 eV too low on average. About a fifth of the library was added after this comparison: most of its magnets, ordered alloys and semimetals, every crystal of over 24 atoms, and those with Pr, Nd or a noble gas. Eleven electron barriers with those metals, seven of them Cr's, were then 0.77 eV off, or 0.43 without Cr on BN, which was 2.2 eV too low. Three more were stopped unfinished.", "properties": {"electron barrier": {"bar": "missed, with an error in a change of substrate of 0.63 eV, against a bar of 0.40 and 1.31 for predicting no change", "least_change_taken_as_resolved": "0.65 eV"}, "hole barrier": {"bar": "missed, with an error in a change of substrate of 0.80 eV, against a bar of 0.40 and 1.71 for predicting no change", "least_change_taken_as_resolved": "0.8 eV"}}, "failed": {"a barrier's change between two metals on one substrate": "an error of 0.44 eV, against a bar of 0.40 and 0.38 for predicting no change", "work of separation": "an error in a change of 1.04 J/m², against a bar of 0.45 and 0.54 for predicting no change"}}, "known_limit": "Against measurements of liquid metals on crystals with a gap, this method's works of separation did worse than predicting no change. They are those of ideal, clean faces, and can be many times the measured ones, above all on diamond, SiC and nitrides.", "warnings": ["Nothing tests how far the two crystals would react in time, or whether this interface could be grown. Other faces, endings or oxygen contents can give very different values."], "caution": "Some of these results are doubtful; see the notes after them.", "substrate": {"formula": "KBrO3", "space_group": "R3m", "lattice_lengths_A": [5.903, 5.903, 7.981], "face": "(11-20)", "cells_in_the_ending": 1, "outer_planes_before_relaxing": "O, KBrO at 1.3 Å, O at 2.6 Å, O at 3.0 Å", "on_the_relaxed_bare_face": "each element's outermost atom lies at a depth of 0.0 Å for O, 0.9 Å for Br and 1.2 Å for K", "hse06_gap_eV": 4.78, "r2scan_rvv10_gap_without_spin_orbit_coupling_eV": 3.89, "spin_orbit_coupling_included": true, "bare_ionisation_energy_eV": 7.2, "bare_electron_affinity_eV": 2.41}, "film": {"formula": "Sb", "space_group": "R-3m", "lattice_lengths_A": [4.33, 4.33, 11.337], "face": "(0001)", "cells_in_the_ending": 1, "outer_planes_before_relaxing": "Sb, Sb at 1.5 Å", "note": "The lattice lengths are the unstrained crystal's, and the bare levels the strained film's.", "bare_work_function_eV": 4.31}, "fit": "5 cells of Sb(0001) on 3 of KBrO₃(11-20), with [1-210] along [1-10-1], in 81.6 Å² and 145 atoms; the film is strained by +1.4% and −0.9% in the plane and −0.4% along its normal", "values": {"electron_barrier_eV": 1.68, "hole_barrier_eV": 3.1, "work_of_separation_J_per_m2": 0.23, "shortest_distance_across_A": 3.17, "interface_dipole_eV": 0.22}, "standard_errors": {}, "definitions": {"electron_barrier_eV": "The substrate's conduction edge less the Fermi level.", "hole_barrier_eV": "The Fermi level less the substrate's valence edge.", "work_of_separation_J_per_m2": "The energy to part the interface into two relaxed slabs, with the film still strained.", "shortest_distance_across_A": "The shortest distance between an atom of the substrate and one of the film.", "interface_dipole_eV": "How far joining raises the film's levels against the substrate's, from where a common vacuum level puts them."}, "search": ["the learned potential PET-MAD, with D3's dispersion, relaxed 32 placings, and has a work of separation of 0.30 J/m² for this one", "KBrO₃ ends, before relaxing and in one cell of its face, in O, KBrO at 1.3 Å, O at 2.6 Å, O at 3.0 Å", "Sb ends, before relaxing and in one cell of its face, in Sb, Sb at 1.5 Å"], "other_endings": [], "bonding": "shortest distance across 3.17 Å (Sb–O, the film's atom first); contacts within 1.17 times their covalent radii and 0.7 Å of both atoms' shortest: Sb–K 2.5 per nm² at 3.78–4.00 Å", "structure": {"cell_A": [[4.324, 0.0, 0.0], [1.761, 18.874, 0.0], [0.0, 0.0, 50.4]], "symbols": "O K Br O O O K Br O O O K Br O O O K Br O O O K Br O O O K Br O O O K Br O O O K Br O O O K Br O O O K Br O O O K Br O O O K Br O O O K Br O O O K Br O O O K Br O O O K Br O O O K Br O O O K Br O O O K Br O O O K Br O O O K Br O O Sb Sb Sb Sb Sb Sb Sb Sb Sb Sb Sb Sb Sb Sb Sb Sb Sb Sb Sb Sb Sb Sb Sb Sb Sb Sb Sb Sb Sb Sb Sb Sb Sb Sb Sb Sb Sb Sb Sb Sb", "substrate_atoms": 105, "positions_from_the_learned_potential_A": [[2.73, 4.87, 7.63], [4.84, 6.28, 8.81], [2.55, 3.47, 8.51], [4.06, 2.8, 8.63], [2.23, 4.04, 10.04], [1.99, 1.01, 10.35], [4.5, 3.01, 11.61], [2.72, 6.27, 11.65], [4.34, 5.88, 11.65], [1.96, 0.98, 12.97], [2.26, 4.13, 13.29], [4.8, 6.15, 14.61], [2.42, 3.1, 14.61], [4.05, 2.72, 14.61], [2.26, 4.13, 15.93], [1.96, 0.98, 16.25], [4.5, 3.0, 17.56], [2.72, 6.25, 17.56], [4.35, 5.87, 17.56], [1.96, 0.98, 18.88], [2.26, 4.13, 19.2], [4.8, 6.15, 20.51], [2.42, 3.1, 20.51], [4.05, 2.72, 20.51], [2.26, 4.13, 21.83], [1.96, 0.98, 22.15], [4.51, 3.0, 23.44], [2.71, 6.27, 23.47], [4.34, 5.88, 23.49], [1.93, 0.96, 24.79], [2.26, 4.02, 25.07], [4.82, 6.26, 26.3], [2.54, 3.35, 26.57], [4.06, 2.68, 26.47], [2.73, 4.7, 27.54], [3.32, 11.16, 7.63], [5.42, 12.57, 8.81], [3.13, 9.76, 8.51], [4.65, 9.09, 8.63], [2.82, 10.34, 10.04], [2.58, 7.3, 10.35], [5.09, 9.3, 11.61], [3.31, 12.56, 11.65], [4.93, 12.17, 11.65], [2.55, 7.27, 12.97], [2.84, 10.42, 13.29], [5.39, 12.44, 14.61], [3.01, 9.4, 14.61], [4.64, 9.02, 14.61], [2.84, 10.42, 15.93], [2.55, 7.27, 16.25], [5.09, 9.29, 17.56], [3.3, 12.54, 17.56], [4.93, 12.16, 17.56], [2.55, 7.27, 18.88], [2.84, 10.42, 19.2], [5.39, 12.44, 20.51], [3.01, 9.4, 20.51], [4.64, 9.02, 20.51], [2.84, 10.42, 21.83], [2.55, 7.27, 22.15], [5.09, 9.28, 23.44], [3.29, 12.55, 23.46], [4.91, 12.17, 23.49], [2.56, 7.28, 24.8], [2.82, 10.29, 25.05], [5.37, 12.59, 26.28], [3.09, 9.72, 26.59], [4.63, 9.09, 26.56], [3.21, 11.14, 27.48], [3.9, 17.45, 7.63], [6.01, 18.87, 8.81], [3.72, 16.05, 8.51], [5.24, 15.38, 8.63], [3.4, 16.63, 10.04], [3.17, 13.59, 10.35], [5.68, 15.59, 11.61], [3.89, 18.85, 11.65], [5.52, 18.46, 11.65], [3.14, 13.56, 12.97], [3.43, 16.71, 13.29], [5.97, 18.73, 14.61], [3.6, 15.69, 14.61], [5.23, 15.31, 14.61], [3.43, 16.71, 15.93], [3.14, 13.56, 16.25], [5.68, 15.58, 17.56], [3.89, 18.83, 17.56], [5.52, 18.45, 17.56], [3.14, 13.56, 18.88], [3.43, 16.71, 19.2], [5.97, 18.73, 20.51], [3.6, 15.69, 20.51], [5.23, 15.31, 20.51], [3.43, 16.71, 21.83], [3.14, 13.56, 22.15], [5.65, 15.57, 23.42], [3.86, 18.83, 23.46], [5.48, 18.44, 23.48], [3.12, 13.56, 24.79], [3.39, 16.58, 25.02], [5.9, 18.75, 26.23], [3.6, 15.89, 26.52], [5.18, 15.35, 26.53], [3.59, 17.23, 27.53], [0.96, 5.7, 42.77], [3.11, 6.97, 41.28], [0.96, 8.24, 38.95], [3.11, 9.51, 37.46], [3.15, 6.99, 35.21], [0.98, 8.25, 33.72], [1.07, 5.76, 31.39], [3.22, 7.04, 29.91], [3.04, 9.48, 42.77], [5.19, 10.74, 41.28], [3.04, 12.02, 38.95], [5.19, 13.28, 37.46], [5.24, 10.76, 35.21], [3.06, 12.02, 33.72], [3.16, 9.54, 31.43], [5.3, 10.76, 29.91], [5.12, 13.25, 42.77], [2.95, 14.52, 41.28], [5.12, 15.79, 38.95], [2.95, 17.05, 37.46], [2.99, 14.54, 35.21], [5.14, 15.8, 33.72], [5.24, 13.29, 31.4], [3.06, 14.57, 29.92], [2.88, 17.03, 42.77], [5.03, 18.29, 41.28], [1.12, 0.69, 38.95], [3.27, 1.96, 37.46], [5.07, 18.31, 35.21], [1.14, 0.7, 33.73], [3.0, 17.08, 31.41], [5.15, 18.36, 29.94], [3.2, 1.93, 42.77], [1.03, 3.19, 41.28], [3.2, 4.47, 38.95], [1.03, 5.73, 37.46], [1.07, 3.21, 35.21], [3.22, 4.48, 33.72], [3.3, 1.99, 31.45], [1.12, 3.23, 29.94]], "relaxed_positions_A": [[2.73, 4.87, 7.63], [4.84, 6.28, 8.81], [2.55, 3.47, 8.51], [4.06, 2.8, 8.63], [2.23, 4.04, 10.04], [1.99, 1.01, 10.35], [4.5, 3.01, 11.61], [2.72, 6.27, 11.65], [4.34, 5.88, 11.65], [1.96, 0.98, 12.97], [2.26, 4.13, 13.29], [4.8, 6.15, 14.61], [2.42, 3.1, 14.61], [4.05, 2.72, 14.61], [2.26, 4.13, 15.93], [1.96, 0.98, 16.25], [4.5, 3.0, 17.56], [2.72, 6.25, 17.56], [4.35, 5.87, 17.56], [1.96, 0.98, 18.88], [2.26, 4.13, 19.2], [4.8, 6.15, 20.51], [2.42, 3.1, 20.51], [4.05, 2.72, 20.51], [2.26, 4.13, 21.83], [1.96, 0.98, 22.15], [4.5, 2.98, 23.46], [2.73, 6.26, 23.47], [4.35, 5.89, 23.47], [1.94, 0.95, 24.78], [2.25, 4.02, 25.01], [4.85, 6.28, 26.33], [2.57, 3.38, 26.51], [4.09, 2.72, 26.38], [2.76, 4.75, 27.44], [3.32, 11.16, 7.63], [5.42, 12.57, 8.81], [3.13, 9.76, 8.51], [4.65, 9.09, 8.63], [2.82, 10.34, 10.04], [2.58, 7.3, 10.35], [5.09, 9.3, 11.61], [3.31, 12.56, 11.65], [4.93, 12.17, 11.65], [2.55, 7.27, 12.97], [2.84, 10.42, 13.29], [5.39, 12.44, 14.61], [3.01, 9.4, 14.61], [4.64, 9.02, 14.61], [2.84, 10.42, 15.93], [2.55, 7.27, 16.25], [5.09, 9.29, 17.56], [3.3, 12.54, 17.56], [4.93, 12.16, 17.56], [2.55, 7.27, 18.88], [2.84, 10.42, 19.2], [5.39, 12.44, 20.51], [3.01, 9.4, 20.51], [4.64, 9.02, 20.51], [2.84, 10.42, 21.83], [2.55, 7.27, 22.15], [5.07, 9.26, 23.46], [3.29, 12.55, 23.46], [4.92, 12.17, 23.48], [2.58, 7.28, 24.78], [2.82, 10.3, 24.98], [5.37, 12.59, 26.32], [3.11, 9.71, 26.51], [4.67, 9.13, 26.45], [3.21, 11.12, 27.4], [3.9, 17.45, 7.63], [6.01, 18.87, 8.81], [3.72, 16.05, 8.51], [5.24, 15.38, 8.63], [3.4, 16.63, 10.04], [3.17, 13.59, 10.35], [5.68, 15.59, 11.61], [3.89, 18.85, 11.65], [5.52, 18.46, 11.65], [3.14, 13.56, 12.97], [3.43, 16.71, 13.29], [5.97, 18.73, 14.61], [3.6, 15.69, 14.61], [5.23, 15.31, 14.61], [3.43, 16.71, 15.93], [3.14, 13.56, 16.25], [5.68, 15.58, 17.56], [3.89, 18.83, 17.56], [5.52, 18.45, 17.56], [3.14, 13.56, 18.88], [3.43, 16.71, 19.2], [5.97, 18.73, 20.51], [3.6, 15.69, 20.51], [5.23, 15.31, 20.51], [3.43, 16.71, 21.83], [3.14, 13.56, 22.15], [5.64, 15.55, 23.44], [3.86, 18.83, 23.45], [5.49, 18.44, 23.47], [3.13, 13.56, 24.78], [3.39, 16.58, 24.95], [5.89, 18.76, 26.26], [3.62, 15.91, 26.45], [5.2, 15.4, 26.43], [3.62, 17.25, 27.44], [0.97, 5.69, 42.82], [3.12, 6.96, 41.33], [0.97, 8.23, 39.0], [3.12, 9.5, 37.51], [3.16, 6.98, 35.26], [0.99, 8.25, 33.75], [1.07, 5.76, 31.37], [3.21, 7.07, 29.89], [3.05, 9.47, 42.82], [5.2, 10.73, 41.33], [3.05, 12.01, 39.0], [5.2, 13.27, 37.51], [5.25, 10.75, 35.26], [3.07, 12.02, 33.75], [3.16, 9.54, 31.47], [5.31, 10.77, 29.94], [5.13, 13.24, 42.82], [2.96, 14.51, 41.33], [5.13, 15.78, 39.0], [2.96, 17.05, 37.51], [3.0, 14.53, 35.26], [5.16, 15.8, 33.75], [5.24, 13.29, 31.43], [3.07, 14.56, 29.91], [2.89, 17.02, 42.82], [5.04, 18.28, 41.33], [1.13, 0.68, 39.0], [3.28, 1.95, 37.51], [5.09, 18.3, 35.26], [1.15, 0.7, 33.75], [3.02, 17.08, 31.41], [5.17, 18.4, 29.95], [3.21, 1.92, 42.82], [1.04, 3.18, 41.33], [3.21, 4.46, 39.0], [1.04, 5.72, 37.51], [1.08, 3.2, 35.26], [3.23, 4.48, 33.75], [3.3, 1.99, 31.5], [1.11, 3.21, 29.95]], "largest_force_eV_per_A": 0.066}, "notes_on_the_results": {"warnings": ["Sb has few states at its Fermi level, which its faces, strain or doping can therefore move, and it's calculated without spin–orbit coupling."]}, "run_times": ["structure search with the learned potential PET-MAD and D3 (145 atoms): 337 s on 16 vCPUs (Intel Xeon).", "r²SCAN+rVV10 potentials and edges of a bulk crystal in our DFT code (5 atoms): 6 s on 16 vCPUs (AMD EPYC).", "HSE06 band edges of a bulk crystal in our DFT code (5 atoms): 13 s on 16 vCPUs (AMD EPYC).", "r²SCAN+rVV10 relaxation of a slab in our DFT code, 3 runs (40 to 145 atoms): 66 to 657 s each on 16 vCPUs (AMD EPYC, Intel Xeon).", "r²SCAN+rVV10 single point of a slab in our DFT code, 2 runs (105 to 145 atoms): 325 to 669 s each on 60 vCPUs (Intel Xeon).", "r²SCAN+rVV10 single point of a slab in our DFT code (40 atoms): 210 s on 16 vCPUs (Intel Xeon)."]}